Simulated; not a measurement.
{"material": "R-3c LaAlO₃(10-14) on Fm-3m SnTe(110)", "family": "junctions of semiconductors and insulators", "design": {"substrate": "SnTe", "film": "LaAlO3", "fit": 1}, "method": "One abrupt interface between two stoichiometric slabs in vacuum, at 0 K, with the film strained to the substrate. Indices are on the axes of each space group's standard setting. Each crystal was relaxed beforehand in r²SCAN+rVV10 in VASP. The learned potential PET-MAD ranked its faces and endings, and with D3 chose the arrangement, and but for magnetic metals and some other magnets set the film's thinning and inner displacements and each slab's far face, which DFT holds as they are. r²SCAN+rVV10 in our DFT code (PAW, 480 eV, dipole correction) relaxed up to 6 Å on each side of the interface, and the same atoms of each slab alone, for up to three pairs of endings. The values are those of the pair with the highest work of separation less the cost of its two cuts, which is the potential's less what the bare slabs gain in DFT. Band edges are those of the unstrained bulk crystals in HSE06, plus any spin–orbit shift, lined up by the atoms' potentials in each slab's middle, and followed to the interface along any field there. The spin–orbit shifts of SnTe are HSE06's own, on that build. They're how far the whole zone's edges move, against the mean potential, when the coupling is turned on. The spin–orbit shifts of LaAlO₃ are from r²SCAN in VASP. For LaAlO₃, VASP's first run ended with a residual of over 0.02 in its density, so the shifts are a second's, which left the kinetic energy's density unmixed.", "check_against_measurements": {"summary": "The valence offsets were compared with published measurements on 103 pairs, whatever face was measured, and the conduction offsets on 40, many of them derived from measured gaps. They were 0.91 and 0.93 eV off (root mean square). Half of the valence offsets were within 0.38 eV, but 19 missed by over 1 eV, and the worst by 3.9 eV. Sorted afterwards, those with a face that is said to be made neutral by a partly filled plane, or with a warning of a field, did no better than predicting no change, and those with a gap of over 6 eV were about 1.2 eV off. The work and the dipole are unchecked. About a fifth of the library was added after this comparison: most of its magnets, ordered alloys and semimetals, every crystal of over 24 atoms, and those with Pr, Nd or a noble gas.", "properties": {"valence offset": {"bar": "missed, with a mean error in a change of 0.92 eV, against a bar of 0.35 and 1.76 for predicting no change", "least_change_taken_as_resolved": "0.95 eV"}, "conduction offset": {"bar": "missed, with a mean error in a change of 0.70 eV, against a bar of 0.35 and 1.42 for predicting no change", "least_change_taken_as_resolved": "0.95 eV"}}}, "known_limit": "Our DFT code often warns that a k-mesh, which is shifted off Γ, lacks the crystal's symmetry. For 107 bulk crystals with that warning, the HSE06 gaps were within 0.1 eV of VASP's. Its effect on the slabs is untested.", "warnings": ["Nothing tests how far the two crystals would react in time, or whether this interface could be grown. Other faces, endings or oxygen contents can give very different values."], "caution": "Some of these results are doubtful; see the notes after them.", "substrate": {"formula": "SnTe", "space_group": "Fm-3m", "lattice_lengths_A": [6.337, 6.337, 6.337], "face": "(110)", "cells_in_the_ending": 1, "outer_planes_before_relaxing": "SnTe, SnTe at 2.2 Å", "on_the_relaxed_bare_face": "each element's outermost atom lies at a depth of 0.0 Å for Te and 0.1 Å for Sn", "hse06_gap_eV": null, "r2scan_rvv10_gap_without_spin_orbit_coupling_eV": 0.06, "spin_orbit_coupling_included": true, "bare_ionisation_energy_eV": null, "bare_electron_affinity_eV": null}, "film": {"formula": "LaAlO3", "space_group": "R-3c", "lattice_lengths_A": [5.35, 5.35, 13.066], "face": "(10-14)", "cells_in_the_ending": 1, "outer_planes_before_relaxing": "O₂, La₂Al₂O₂ at 1.3 Å, O₄ at 2.6 Å (the cut goes through a plane of O₄, and leaves it partly filled, with O₂)", "on_the_relaxed_bare_face": "each element's outermost atom lies at a depth of 0.0 Å for O, 0.9 Å for La and 1.1 Å for Al", "note": "The lattice lengths are the unstrained crystal's, and the bare levels the strained film's.", "hse06_gap_eV": 5.29, "r2scan_rvv10_gap_without_spin_orbit_coupling_eV": 4.34, "spin_orbit_coupling_included": true, "bare_ionisation_energy_eV": 7.45, "bare_electron_affinity_eV": 2.16}, "fit": "2 cells of LaAlO₃(10-14) on 3 of SnTe(110), with [20-2-1] along [1-1-2], in 85.2 Å² and 200 atoms; the film is strained by +2.7% and +2.6% in the plane and −1.1% along its normal", "values": {"valence_offset_eV": null, "conduction_offset_eV": null, "work_of_separation_J_per_m2": 0.61, "shortest_distance_across_A": 2.18, "interface_dipole_eV": -0.57, "alignment": null}, "standard_errors": {}, "definitions": {"valence_offset_eV": "The film's valence edge less the substrate's.", "conduction_offset_eV": "The film's conduction edge less the substrate's.", "work_of_separation_J_per_m2": "The energy to part the interface into two relaxed slabs, with the film still strained.", "shortest_distance_across_A": "The shortest distance between an atom of the substrate and one of the film.", "interface_dipole_eV": "How far joining raises the film's levels against the substrate's, from where a common vacuum level puts them."}, "search": ["the learned potential PET-MAD, with D3's dispersion, relaxed 32 placings of 3 pairs of endings, and has a work of separation of 0.68 J/m² for this one", "SnTe ends, before relaxing and in one cell of its face, in SnTe, SnTe at 2.2 Å", "LaAlO₃ ends, before relaxing and in one cell of its face, in O₂, La₂Al₂O₂ at 1.3 Å, O₄ at 2.6 Å (the cut goes through a plane of O₄, and leaves it partly filled, with O₂)"], "other_endings": null, "bonding": "shortest distance across 2.18 Å (O–Sn, the film's atom first); contacts within 1.17 times their covalent radii and 0.7 Å of both atoms' shortest: O–Sn 2.3 per nm² at 2.18–2.26 Å, La–Te 4.7 per nm² at 3.38–3.79 Å, La–Sn 1.2 per nm² at 3.43 Å", "structure": {"cell_A": [[4.481, 6.337, 0.0], [-8.962, 6.337, 0.0], [0.0, 0.0, 53.76]], "symbols": "Sn Te Sn Te Sn Te Sn Te Sn Te Sn Te Sn Te Sn Te Sn Te Sn Te Sn Te Sn Te Sn Te Sn Te Sn Te Sn Te Sn Te Sn Te Sn Te Sn Te Sn Te Sn Te Sn Te Sn Te Sn Te Sn Te Sn Te Sn Te Sn Te Sn Te O O La La Al Al O O O O O O La La Al Al O O O O O O La La Al Al O O O O O O La La Al Al O O O O O O La La Al Al O O O O O O La La Al Al O O O O O O La La Al Al O O O O O O La La Al Al O O O O O O La La Al Al O O O O O O La La Al Al O O O O O O La La Al Al O O O O O O La La Al Al O O O O O O La La Al Al O O O O O O La La Al Al O O O O", "substrate_atoms": 60, "positions_from_the_learned_potential_A": [[-2.24, 9.67, 7.0], [-6.73, 6.26, 6.91], [-4.48, 6.33, 8.94], [-0.0, 9.46, 9.01], [-2.24, 9.51, 11.39], [-2.24, 6.34, 11.39], [-4.48, 12.67, 13.63], [-4.48, 9.51, 13.63], [-2.24, 9.51, 15.87], [-2.24, 6.34, 15.87], [-4.48, 6.34, 18.11], [-4.48, 9.51, 18.11], [-2.24, 9.51, 20.35], [-6.72, 6.34, 20.35], [-4.37, 6.33, 22.59], [-4.55, 9.52, 22.55], [-2.29, 9.55, 24.88], [-2.22, 6.43, 24.89], [-3.89, 5.93, 27.24], [-4.56, 9.64, 26.91], [2.24, 3.33, 7.0], [2.24, 6.26, 6.91], [-4.48, 12.67, 8.94], [-4.48, 9.46, 9.01], [-6.72, 9.51, 11.39], [-6.72, 6.34, 11.39], [-0.0, 6.34, 13.63], [0.0, 3.17, 13.63], [2.24, 3.17, 15.87], [-6.72, 6.34, 15.87], [0.0, 0.0, 18.11], [-0.0, 3.17, 18.11], [-6.72, 9.51, 20.35], [2.24, 6.34, 20.35], [-8.84, 6.35, 22.54], [-0.0, 3.18, 22.45], [2.25, 3.18, 24.93], [-6.69, 6.41, 24.88], [-4.34, 12.53, 26.78], [-0.09, 3.37, 27.18], [-2.24, 3.33, 7.0], [-2.24, 6.26, 6.91], [0.0, 6.33, 8.94], [-0.0, 3.12, 9.01], [-2.24, 3.17, 11.39], [2.24, 6.34, 11.39], [-4.48, 6.34, 13.63], [-4.48, 3.17, 13.63], [-2.24, 3.17, 15.87], [2.24, 6.34, 15.87], [0.0, 6.34, 18.11], [-0.0, 9.51, 18.11], [-2.24, 3.17, 20.35], [-2.24, 6.34, 20.35], [0.05, 6.33, 22.48], [-4.46, 3.18, 22.55], [-2.14, 3.24, 24.89], [2.34, 6.44, 24.94], [0.43, 6.3, 27.28], [-4.44, 3.17, 26.8], [-0.48, 8.3, 46.85], [-4.43, 6.35, 46.85], [-2.45, 7.27, 45.95], [-4.74, 4.14, 45.95], [-5.65, 7.18, 45.79], [-3.76, 10.6, 45.78], [-0.31, 5.76, 45.86], [-6.89, 5.66, 45.86], [-2.4, 9.55, 44.86], [-2.62, 4.95, 44.85], [-4.81, 6.66, 44.28], [-0.06, 8.04, 44.28], [-6.94, 5.71, 43.23], [-4.72, 8.9, 43.23], [-1.35, 8.89, 43.24], [-3.59, 5.72, 43.24], [-4.8, 4.2, 43.26], [-2.38, 7.24, 43.26], [-2.4, 4.77, 42.08], [-2.64, 9.69, 42.08], [-0.31, 8.28, 41.75], [-4.52, 6.49, 41.75], [-2.46, 7.31, 40.6], [-4.71, 4.14, 40.6], [-5.83, 7.31, 40.6], [-3.59, 10.48, 40.6], [-0.37, 5.83, 40.6], [-6.81, 5.62, 40.6], [-2.46, 9.53, 39.37], [-2.6, 4.89, 39.37], [-4.7, 6.68, 39.19], [-0.08, 8.15, 39.19], [-6.94, 5.73, 37.96], [-4.7, 8.9, 37.96], [-1.34, 8.9, 37.96], [-3.58, 5.73, 37.96], [-4.84, 4.25, 37.96], [-2.32, 7.21, 37.96], [-2.46, 4.79, 36.73], [-2.6, 9.65, 36.73], [-0.22, 8.27, 36.55], [-4.56, 6.57, 36.55], [-2.46, 7.32, 35.32], [-4.7, 4.16, 35.32], [-5.82, 7.32, 35.32], [-3.58, 10.49, 35.32], [-0.36, 5.84, 35.32], [-6.8, 5.64, 35.31], [-2.37, 9.52, 34.19], [-2.61, 4.95, 34.13], [-4.75, 6.68, 33.86], [-0.05, 8.1, 33.84], [-6.92, 5.75, 32.73], [-4.72, 8.92, 32.73], [-1.34, 8.92, 32.72], [-3.57, 5.73, 32.67], [-4.78, 4.22, 32.68], [-2.36, 7.26, 32.65], [-2.37, 4.8, 31.55], [-2.64, 9.79, 31.69], [-0.3, 8.27, 31.11], [-4.54, 6.47, 31.11], [-2.45, 7.4, 30.05], [-4.77, 4.16, 30.03], [-1.49, 4.27, 30.04], [1.02, 7.27, 30.15], [-0.35, 5.86, 30.07], [-6.85, 5.69, 30.12], [-2.25, 9.51, 29.15], [-2.7, 5.18, 28.93], [-4.96, 11.47, 46.85], [0.05, 3.18, 46.85], [2.03, 4.11, 45.95], [-0.26, 0.97, 45.95], [-1.17, 4.01, 45.79], [0.72, 7.43, 45.78], [-4.79, 8.92, 45.86], [-2.41, 2.49, 45.86], [2.08, 6.38, 44.86], [-7.1, 8.12, 44.85], [-0.33, 3.49, 44.28], [-4.54, 11.21, 44.28], [-2.46, 2.55, 43.23], [-0.24, 5.73, 43.23], [3.13, 5.72, 43.24], [0.89, 2.55, 43.24], [-0.32, 1.03, 43.26], [2.1, 4.07, 43.26], [-6.88, 7.94, 42.08], [1.84, 6.53, 42.08], [-4.79, 11.45, 41.75], [-0.03, 3.32, 41.75], [2.02, 4.14, 40.6], [-0.23, 0.97, 40.6], [-1.35, 4.14, 40.6], [0.89, 7.31, 40.6], [-4.85, 9.0, 40.6], [-2.33, 2.46, 40.6], [2.02, 6.37, 39.37], [-7.08, 8.06, 39.37], [-0.22, 3.51, 39.19], [-4.56, 11.32, 39.19], [-2.46, 2.56, 37.96], [-0.22, 5.73, 37.96], [3.14, 5.73, 37.96], [0.9, 2.56, 37.96], [-0.36, 1.08, 37.96], [2.16, 4.05, 37.96], [-6.94, 7.96, 36.73], [1.88, 6.48, 36.73], [-4.7, 11.44, 36.55], [-0.08, 3.4, 36.55], [2.03, 4.15, 35.32], [-0.22, 0.99, 35.32], [-1.34, 4.15, 35.32], [0.9, 7.32, 35.32], [-4.84, 9.01, 35.32], [-2.32, 2.47, 35.31], [2.09, 6.36, 34.12], [-7.12, 8.14, 34.17], [-0.28, 3.52, 33.83], [-4.53, 11.28, 33.82], [-2.43, 2.58, 32.69], [-0.22, 5.74, 32.68], [3.13, 5.75, 32.64], [0.92, 2.57, 32.68], [-0.32, 1.07, 32.64], [2.13, 4.09, 32.63], [-6.84, 7.95, 31.66], [1.87, 6.57, 31.55], [-4.8, 11.46, 30.99], [-0.03, 3.35, 31.02], [2.1, 4.07, 29.9], [-0.17, 1.09, 29.93], [-5.94, 7.39, 30.19], [-3.44, 10.41, 30.18], [-4.74, 8.94, 30.21], [-2.41, 2.55, 30.07], [1.95, 6.4, 28.82], [-7.1, 8.21, 29.11]], "relaxed_positions_A": [[-2.24, 9.67, 7.0], [-6.73, 6.26, 6.91], [-4.48, 6.33, 8.94], [-0.0, 9.46, 9.01], [-2.24, 9.51, 11.39], [-2.24, 6.34, 11.39], [-4.48, 12.67, 13.63], [-4.48, 9.51, 13.63], [-2.24, 9.51, 15.87], [-2.24, 6.34, 15.87], [-4.48, 6.34, 18.11], [-4.48, 9.51, 18.11], [-2.24, 9.51, 20.35], [-6.72, 6.34, 20.35], [-4.37, 6.24, 22.57], [-4.55, 9.53, 22.56], [-2.3, 9.53, 24.87], [-2.21, 6.42, 24.86], [-3.88, 5.91, 27.2], [-4.58, 9.66, 26.96], [2.24, 3.33, 7.0], [2.24, 6.26, 6.91], [-4.48, 12.67, 8.94], [-4.48, 9.46, 9.01], [-6.72, 9.51, 11.39], [-6.72, 6.34, 11.39], [0.0, 6.34, 13.63], [0.0, 3.17, 13.63], [2.24, 3.17, 15.87], [-6.72, 6.34, 15.87], [0.0, 0.0, 18.11], [0.0, 3.17, 18.11], [-6.72, 9.51, 20.35], [2.24, 6.34, 20.35], [-8.82, 6.26, 22.54], [-0.0, 3.2, 22.49], [2.23, 3.17, 24.97], [-6.67, 6.41, 24.84], [-4.35, 12.51, 26.73], [-0.1, 3.37, 27.16], [-2.24, 3.33, 7.0], [-2.24, 6.26, 6.91], [0.0, 6.33, 8.94], [-0.0, 3.12, 9.01], [-2.24, 3.17, 11.39], [2.24, 6.34, 11.39], [-4.48, 6.34, 13.63], [-4.48, 3.17, 13.63], [-2.24, 3.17, 15.87], [2.24, 6.34, 15.87], [0.0, 6.34, 18.11], [0.0, 9.51, 18.11], [-2.24, 3.17, 20.35], [-2.24, 6.34, 20.35], [0.06, 6.24, 22.46], [-4.5, 3.19, 22.56], [-2.15, 3.24, 24.88], [2.3, 6.43, 24.9], [0.47, 6.28, 27.26], [-4.45, 3.14, 26.81], [-0.47, 8.26, 46.87], [-4.43, 6.31, 46.87], [-2.45, 7.24, 45.97], [-4.74, 4.1, 45.97], [-5.64, 7.14, 45.8], [-3.76, 10.56, 45.8], [-0.31, 5.72, 45.88], [-6.89, 5.62, 45.88], [-2.4, 9.51, 44.88], [-2.61, 4.91, 44.87], [-4.81, 6.62, 44.3], [-0.05, 8.0, 44.3], [-6.94, 5.67, 43.25], [-4.72, 8.86, 43.25], [-1.34, 8.85, 43.26], [-3.59, 5.68, 43.26], [-4.8, 4.16, 43.28], [-2.38, 7.2, 43.28], [-2.4, 4.73, 42.1], [-2.64, 9.65, 42.1], [-0.31, 8.24, 41.77], [-4.51, 6.45, 41.77], [-2.46, 7.27, 40.62], [-4.71, 4.1, 40.62], [-5.83, 7.27, 40.62], [-3.58, 10.44, 40.62], [-0.36, 5.79, 40.62], [-6.81, 5.58, 40.62], [-2.46, 9.49, 39.39], [-2.6, 4.85, 39.39], [-4.7, 6.64, 39.21], [-0.08, 8.11, 39.21], [-6.94, 5.69, 37.98], [-4.7, 8.86, 37.98], [-1.34, 8.86, 37.98], [-3.58, 5.69, 37.98], [-4.84, 4.21, 37.98], [-2.32, 7.18, 37.97], [-2.46, 4.75, 36.75], [-2.6, 9.61, 36.75], [-0.22, 8.23, 36.57], [-4.56, 6.53, 36.57], [-2.45, 7.28, 35.34], [-4.7, 4.12, 35.34], [-5.82, 7.28, 35.34], [-3.58, 10.45, 35.34], [-0.35, 5.8, 35.34], [-6.8, 5.6, 35.33], [-2.37, 9.48, 34.21], [-2.62, 4.92, 34.15], [-4.75, 6.65, 33.87], [-0.04, 8.06, 33.86], [-6.92, 5.7, 32.73], [-4.71, 8.88, 32.73], [-1.34, 8.88, 32.73], [-3.57, 5.69, 32.69], [-4.78, 4.18, 32.71], [-2.36, 7.22, 32.67], [-2.37, 4.76, 31.57], [-2.64, 9.75, 31.71], [-0.29, 8.24, 31.12], [-4.54, 6.43, 31.13], [-2.45, 7.34, 30.06], [-4.76, 4.12, 30.03], [-1.48, 4.24, 30.06], [1.02, 7.22, 30.17], [-0.33, 5.81, 30.11], [-6.84, 5.65, 30.13], [-2.23, 9.46, 29.18], [-2.69, 5.15, 28.95], [-4.95, 11.43, 46.87], [0.05, 3.14, 46.87], [2.03, 4.07, 45.97], [-0.26, 0.93, 45.97], [-1.16, 3.97, 45.8], [0.72, 7.39, 45.8], [-4.79, 8.88, 45.88], [-2.4, 2.45, 45.88], [2.08, 6.34, 44.88], [-7.1, 8.08, 44.87], [-0.33, 3.45, 44.3], [-4.53, 11.17, 44.3], [-2.46, 2.51, 43.25], [-0.24, 5.69, 43.25], [3.14, 5.68, 43.26], [0.89, 2.51, 43.26], [-0.32, 0.99, 43.28], [2.1, 4.03, 43.28], [-6.88, 7.9, 42.1], [1.85, 6.49, 42.1], [-4.79, 11.41, 41.77], [-0.03, 3.28, 41.77], [2.02, 4.1, 40.62], [-0.23, 0.93, 40.62], [-1.34, 4.1, 40.62], [0.9, 7.27, 40.62], [-4.84, 8.96, 40.62], [-2.33, 2.42, 40.62], [2.02, 6.33, 39.39], [-7.08, 8.02, 39.39], [-0.22, 3.47, 39.21], [-4.56, 11.28, 39.21], [-2.46, 2.52, 37.98], [-0.22, 5.69, 37.98], [3.14, 5.69, 37.98], [0.9, 2.52, 37.98], [-0.36, 1.04, 37.98], [2.16, 4.01, 37.97], [-6.94, 7.92, 36.75], [1.88, 6.44, 36.75], [-4.7, 11.4, 36.57], [-0.08, 3.36, 36.57], [2.03, 4.12, 35.34], [-0.22, 0.95, 35.34], [-1.34, 4.11, 35.34], [0.91, 7.28, 35.34], [-4.84, 8.97, 35.34], [-2.32, 2.43, 35.33], [2.09, 6.32, 34.15], [-7.13, 8.11, 34.2], [-0.28, 3.49, 33.84], [-4.53, 11.24, 33.84], [-2.43, 2.54, 32.69], [-0.21, 5.7, 32.68], [3.14, 5.71, 32.65], [0.92, 2.53, 32.69], [-0.31, 1.03, 32.66], [2.13, 4.05, 32.65], [-6.82, 7.9, 31.69], [1.88, 6.54, 31.56], [-4.8, 11.42, 31.0], [-0.03, 3.3, 31.05], [2.09, 4.03, 29.9], [-0.19, 1.05, 29.92], [-5.94, 7.35, 30.21], [-3.43, 10.36, 30.19], [-4.73, 8.89, 30.23], [-2.4, 2.51, 30.09], [1.97, 6.36, 28.84], [-7.11, 8.17, 29.14]], "largest_force_eV_per_A": 0.02}, "notes_on_the_results": {"warnings": ["Over the whole zone, and with spin–orbit coupling, HSE06 leaves SnTe next to no gap, so it has no band edges to line up.", "LaAlO₃'s bare levels, and so the dipole, are those of its partly filled plane, and may be far from a real surface's. So may the line-up, where the crystals hardly bond.", "The comparison with measurements had no search of the whole zone, and took every spin–orbit shift from r²SCAN, so it doesn't test how the edges of LaAlO₃ are found here."], "why_null": "Values of hse06_gap_eV, bare_ionisation_energy_eV, bare_electron_affinity_eV, valence_offset_eV, conduction_offset_eV, alignment and other_endings that aren't known to be sound are left out."}, "run_times": ["structure search with the learned potential PET-MAD and D3 (200 atoms): 672 s on 16 vCPUs (AMD EPYC).", "r²SCAN+rVV10 potentials and edges of a bulk crystal in our DFT code, 2 runs (2 to 10 atoms): 4 to 9 s each on 16 vCPUs (AMD EPYC, Intel Xeon).", "HSE06 band edges of a bulk crystal in our DFT code, 2 runs (2 to 10 atoms): 4 to 6 s each on 16 vCPUs (AMD EPYC).", "r²SCAN+rVV10 relaxation of a slab in our DFT code, 7 runs (60 to 200 atoms): 71 to 790 s each on 16 vCPUs (AMD EPYC, Intel Xeon).", "r²SCAN+rVV10 single point of a slab in our DFT code, 7 runs (60 to 200 atoms): 46 to 425 s each on 16 vCPUs (AMD EPYC).", "HSE06 band edges of SnTe, at listed points and over the zone, in our DFT code (2 atoms): 7 s on 16 vCPUs (AMD EPYC).", "HSE06 band edges of SnTe over the zone, without and with spin–orbit coupling, each started from r²SCAN, in our DFT code (2 atoms): 16 s on 16 vCPUs (Intel Xeon).", "HSE06 band edges of LaAlO₃, at listed points and over the zone, in our DFT code (10 atoms): 15 s on 16 vCPUs (AMD EPYC)."]}